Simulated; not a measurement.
{"property": "ideal tensile strength", "host": "TiN", "host_structure": "rock-salt", "load": "tension along [1 0 0]", "guest": "Pd on 1 of 8 Ti sites", "cell": "Ti7PdN8", "series": ["The ideal strength of rock-salt TiN in tension along [1 0 0], with a guest on 1 of 8 Ti sites", "The ideal strength of rock-salt TiN in tension along [1 0 0], by its share of Pd on Ti sites"], "definition": "The crystal is stretched along [1 0 0], which is z, with its atoms and the other five stresses relaxed. The x axis is along [0 1 0]. The guests form an ordered, neutral superlattice, whether or not so much would dissolve. Its planes of guests can set the peak, so a random solution's strength may be quite different. The ideal strength is the first peak of the true stress against the engineering strain, along a path that keeps the cell's periodicity and the symmetry that the load leaves. It is an upper bound for a crystal with no defects, and real ones usually fail far below it. But where a guest's first peak comes at under 65% of the strain of the pure host's, its path is followed on, and a clearly higher peak is given in its place, unless the cell keeps a strain of over 5% along the load, or a change in energy of over 0.2 eV, once it's unloaded from there.", "method": "r²SCAN, PBEsol and RPBE each relaxed the crystal and followed its own path, in VASP 6.6.1 (a patched build), in a cell of 16 atoms with 729 k-points and Methfessel–Paxton smearing of 0.2 eV. All values are from plane waves to 600 eV and the PAW datasets Ti_sv_GW, Pd_sv_GW and N_GW_new. Stresses were corrected for the basis's Pulay stress. An optimiser of ours relaxed whatever the load's symmetry leaves free, until what was left should change the stress by about 1% or 0.02 GPa, though a point, even the peak, can be some 6% high where the crystal is about to give way. The highest point was then nudged, within that symmetry, and relaxed again more tightly. A fall of under 2% or 0.12 GPa isn't counted as a peak. The peak is the highest calculated point, so its strain can be off by half a step, and its stress can be about 2% low. The runs had no spin, and at the highest stress a start from parallel moments found no lower state. With no load, the cell was also relaxed from a shake, which lowered it by 0.25 eV and was kept. The pure host that it's compared with was followed in the same supercell, with only the symmetry of the guest's site, so that it too can give way by a soft phonon that those allow. The pure host's path, on its own usual k-mesh, was tested near its highest stress, and further back if it was unstable there. The test took the phonons by finite displacements (Phonopy), at the 16 wavevectors of a supercell of 32 atoms with 216 k-points, and long waves in every direction from the elastic constants under that stress. It misses instabilities at other wavevectors, and any that has healed by that strain. Wavevectors are in the conventional cell's reciprocal vectors. There is no spin–orbit coupling, zero-point motion or temperature.", "known_errors": "Values of this sort haven't been checked against measurements. In a sample of cases, a finer k-mesh with less smearing moved most peaks by under 1%, but several metals' by up to 7%. Where a curve pauses, the mesh can also decide whether that pause counts as the first peak, and so change the value severalfold. Single points in a second code, our DFT code, on the same structures gave most peak stresses within 2%, and all over 1 GPa within 6%. A metal's first slope is less certain than its peak. In tests of a metal with a guest, the finer mesh moved changes from the pure host of under 20% by up to 2 percentage points, so a smaller change means little.", "doubts": ["Some of these results are doubtful; see the notes after them."], "peak_stress_GPa": {"r2SCAN": 10.4, "PBEsol": 12.8, "RPBE": 7.27}, "agreement": "The methods span 5.53 GPa, or 54% of their mean size.", "strain_at_the_peak_percent": {"r2SCAN": 9.2, "PBEsol": 10.2, "RPBE": 9.2}, "how_the_path_ends": {"r2SCAN": "The stress has a first peak of 2.64 GPa at a strain of 1.38%, where the guest probably rearranges, and then climbs higher. The stress passes through a smooth peak. Unloaded from the later peak, the cell is left with a strain of 1.7% along the load, and has its starting energy.", "PBEsol": "The stress has a first peak of 3.48 GPa at a strain of 1.38%, where the guest probably rearranges, and then climbs higher. The stress passes through a smooth peak. Unloaded from the later peak, the cell is left with a strain of 1.7% along the load, and has its starting energy.", "RPBE": "The stress has a first peak of 2.62 GPa at a strain of 1.38%, where the guest probably rearranges, and then climbs higher. The stress passes through a smooth peak. Unloaded from the later peak, the cell is left with a strain of 1.9% along the load, and has its starting energy."}, "earlier_instability": "Whether a distortion that the path forbids sets in earlier wasn't tested. In r²SCAN, in the pure host, the path becomes unstable at about 7.6% strain and 28.1 GPa, which is 83% of its highest stress of 34.1 in its own cell, by a soft phonon at q = (0.5, 0, -0.5). So the guest's cell may not reach its peak either.", "pure_host_peak_stress_on_the_same_k_points_GPa": {"r2SCAN": 34.0, "PBEsol": 35.5, "RPBE": 28.3}, "change_from_the_pure_host_percent": {"r2SCAN": -69.4, "PBEsol": -63.9, "RPBE": -74.3}, "agreement_on_the_change": "The methods agree on the sign. They span 10.4 percentage points, or 15% of their mean size.", "unstrained_crystal": {"space_group": "Cm (8)", "conventional_cell_to_which_the_indices_refer_as_a_mean_over_the_supercell": {"r2SCAN": {"a_ang": 4.259, "c_ang": 4.334, "alpha": 90.08, "beta": 89.92, "gamma": 90.02}, "PBEsol": {"a_ang": 4.231, "c_ang": 4.302, "alpha": 90.13, "beta": 89.87, "gamma": 90.03}, "RPBE": {"a_ang": 4.303, "c_ang": 4.386, "alpha": 90.11, "beta": 89.89, "gamma": 90.05}}, "volume_that_the_guest_adds_good_to_about_1_r2SCAN_ang3": 5.7, "structure_r2SCAN": {"cell_ang": [[4.253, 4.334, 0.005], [-4.259, 0.0, 4.261], [0.006, -4.334, 4.253]], "atoms_ang": ["N 2.130 2.125 2.125", "Ti 2.094 -0.053 2.161", "N 0.019 -1.978 4.236", "Ti 0.006 2.193 2.116", "N -2.015 -0.085 4.224", "Ti -2.113 -2.141 4.244", "N 0.032 -0.085 6.270", "Ti 2.096 2.141 -0.011", "N 0.027 -0.089 2.237", "Ti 0.012 -2.194 2.154", "N 2.019 -0.089 4.228", "Ti -2.099 -0.059 2.096", "N 0.003 2.044 4.252", "Ti -0.014 0.048 4.269", "N -2.119 -2.205 6.376", "Pd -0.082 0.379 0.078"]}}, "path_r2SCAN": {"columns": ["strain_percent", "stress_GPa", "energy_meV_per_atom", "volume_change_percent", "strain_along_x_percent", "strain_along_y_percent", "the_Pd–N_bond_that_stretches_most_ang"], "rows": ["0.0 | 0.0 | 0.0 | 0.0 | 0.0 | 0.0 | 2.375", "0.5 | 1.18 | 0.1 | 0.2 | -0.2 | -0.2 | 2.45", "1.0 | 2.47 | 0.7 | 0.4 | -0.2 | -0.4 | 2.498", "1.38 | 2.64 | 1.3 | 0.4 | -0.3 | -0.7 | 2.558", "1.75 | 0.05 | 0.0 | 0.0 | -0.1 | -1.6 | 2.672", "4.2 | 5.85 | 4.7 | 1.1 | -0.7 | -2.3 | 2.824", "6.8 | 9.39 | 16.3 | 2.5 | -1.2 | -2.9 | 2.972", "8.0 | 10.1 | 23.5 | 3.2 | -1.4 | -3.1 | 3.05", "9.2 | 10.4 | 31.1 | 3.9 | -1.6 | -3.3 | 3.127", "10.5 | 10.2 | 38.7 | 4.7 | -1.8 | -3.5 | 3.202", "11.8 | 9.53 | 45.9 | 5.4 | -2.0 | -3.7 | 3.278"]}, "path_PBEsol_strain_percent_and_stress_GPa": "0.0 0.0; 0.5 1.31; 1.0 2.78; 1.38 3.48; 1.75 0.22; 4.2 6.92; 6.8 11.0; 8.0 12.1; 9.2 12.6; 9.5 12.6; 9.8 12.7; 10.2 12.8; 11.8 12.5; 14.2 10.6", "path_RPBE_strain_percent_and_stress_GPa": "0.0 0.0; 0.5 0.91; 1.0 2.05; 1.38 2.62; 1.75 -0.33; 4.2 4.31; 6.8 6.69; 8.0 7.2; 9.2 7.27; 9.9 7.19; 10.5 6.85; 11.8 6.25", "at_the_highest_stress_r2SCAN": {"space_group": "P1 (1)", "stresses_xx_yy_zz_yz_xz_xy_GPa_tension_positive": [0.01, 0.0, 10.4, 0.0, 0.01, 0.0], "bonds_in_the_cell_with_their_lengths_unstrained_and_here_ang": ["1 Pd–N: 2.38 to 3.13", "1 Ti–N: 2.14 to 2.78", "1 Ti–N: 2.20 to 2.66", "1 Ti–N: 2.13 to 2.55", "1 Ti–N: 2.14 to 2.47", "1 Ti–N: 2.13 to 2.43", "1 Pd–N: 1.98 to 2.20", "36 more sets", "1 Ti–N: 2.29 to 2.12", "1 Ti–N: 2.29 to 2.10", "1 Pd–N: 2.21 to 2.01"], "structure": {"cell_ang": [[4.189, 4.195, -0.015], [-4.19, -0.005, 4.657], [0.002, -4.191, 4.665]], "atoms_ang": ["N 2.082 2.087 2.310", "Ti 2.084 -0.004 2.449", "N -0.006 -2.018 4.404", "Ti 0.000 2.088 2.520", "N -2.014 -0.030 4.448", "Ti -2.061 -2.108 4.533", "N -0.003 -0.014 6.762", "Ti 2.051 2.065 -0.163", "N -0.001 -0.010 2.581", "Ti -0.002 -2.074 2.290", "N 2.011 -0.028 4.483", "Ti -2.079 -0.012 2.382", "N -0.010 2.005 4.528", "Ti -0.007 -0.027 4.706", "N -2.084 -2.101 6.967", "Pd 0.034 0.135 0.579"]}}, "notes_on_the_results": {"doubts": ["In r²SCAN the structure changes abruptly, or the stress dips, just past 1.38% strain and 2.64 GPa, so its highest stress may be another form's.", "In PBEsol the structure changes abruptly, or the stress dips, just past 1.38% strain and 3.48 GPa, so its highest stress may be another form's.", "In RPBE the structure changes abruptly, or the stress dips, just past 1.38% strain and 2.62 GPa, so its highest stress may be another form's.", "The guest's cell distorts with no load, and only one of that distortion's orientations to the load was followed.", "The pure host kept the undistorted site's symmetry, so part of the change may be from a soft phonon that only the guest's cell could take up."]}, "run_times": ["r²SCAN relaxation of the crystal, in VASP, 2 runs (2 atoms): 29 to 165 s each on 16 vCPUs (AMD EPYC).", "r²SCAN relaxations of the crystal with its guest, in VASP (16 atoms): 9,380 s on 32 vCPUs (AMD EPYC).", "r²SCAN relaxations along the path, in VASP, 20 runs (16 atoms): 751 to 19,164 s each on 32 vCPUs (AMD EPYC, Intel Xeon).", "r²SCAN relaxations along the path, in VASP (2 atoms): 440 s on 16 vCPUs (AMD EPYC).", "r²SCAN phonons and stiffness of the unstrained crystal, in VASP (32 atoms): 1,745 s on 32 vCPUs (AMD EPYC).", "r²SCAN phonons and stiffness of the strained crystal, in VASP, 3 runs (32 atoms): 2,077 to 3,383 s each on 32 vCPUs (AMD EPYC, Intel Xeon).", "r²SCAN relaxation of the crystal, in VASP, 3 runs (16 atoms): 122 to 10,142 s each on 32 vCPUs (AMD EPYC, Intel Xeon).", "r²SCAN single point at the peak, and a trial of moments, in VASP (16 atoms): 4,186 s on 32 vCPUs (Intel Xeon).", "PBEsol relaxation of the crystal, in VASP, 3 runs (16 atoms): 198 to 7,331 s each on 32 vCPUs (AMD EPYC).", "PBEsol relaxations along the path, in VASP, 19 runs (16 atoms): 1,210 to 7,857 s each on 32 vCPUs (AMD EPYC, Intel Xeon).", "RPBE relaxation of the crystal, in VASP, 3 runs (16 atoms): 113 to 4,713 s each on 32 vCPUs (AMD EPYC, Intel Xeon).", "RPBE relaxations along the path, in VASP, 17 runs (16 atoms): 800 to 7,924 s each on 32 vCPUs (AMD EPYC, Intel Xeon)."]}